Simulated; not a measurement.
{"series": "The head-to-tail 90° wall on (101), a twin that exchanges a and c, by the operation (c,−b,a), moving so that each oxygen stays within its own tetrahedron of cations, in crystals of the fluorite family on their own lattices", "what_changes": "the crystal", "about": "These values are gathered from the members' own records, and the series may have further members that aren't given here. A pair of members is compared in the methods that have both. The methods disagree on it if two put it in opposite orders, each by more than any stated margin, and it's otherwise too close to tell if one is within that margin. Signs are counted likewise. A percentage is null where the mean size is within the margin. Agreement between methods doesn't show that they're right.", "quantities": [{"quantity": "the wall's energy, in mJ/m²", "methods_and_checks": ["Plane-wave PAW DFT at 0 K in the DFT code. r²SCAN+rVV10, r²SCAN and PBEsol each have their own structures, and the LDA and HSE06 are single points on the first's, scaled to their own lattices. No directly measured wall energy was found to check these against."], "members": [{"member": "HfO₂", "r²SCAN+rVV10": 663.3, "r²SCAN": 635.4, "PBEsol": 604.8, "LDA": 639.7, "HSE06": 615.0}, {"member": "Hf₀.₅Zr₀.₅O₂ (ordered, in planes that alternate along b)", "r²SCAN+rVV10": 605.0, "r²SCAN": 581.5, "PBEsol": 557.5, "LDA": 584.9, "HSE06": 573.4}, {"member": "Hf₀.₇₅Zr₀.₂₅O₂ (ordered, with one Zr in each 12-atom cell)", "r²SCAN+rVV10": 641.6, "r²SCAN": 614.1, "PBEsol": 587.8, "LDA": 619.2, "HSE06": 595.7}, {"member": "ZrO₂", "r²SCAN+rVV10": 582.2, "r²SCAN": 558.2, "PBEsol": 538.6, "LDA": 561.3, "HSE06": 548.4}, {"member": "Zr₀.₇₅Hf₀.₂₅O₂ (ordered, with one Hf in each 12-atom cell)", "r²SCAN+rVV10": 600.4, "r²SCAN": 576.4, "PBEsol": 553.7, "LDA": 580.5, "HSE06": 566.3}], "agreement": {"margin": 2.0, "all methods": {"on_each_member's_sign": {"agree": 5, "disagree": 0}, "on_each_pair's_order": {"agree": 10, "disagree": 0}}, "r²SCAN against r²SCAN+rVV10": {"on_each_member's_sign": {"agree": 5, "disagree": 0}, "on_each_pair's_order": {"agree": 10, "disagree": 0}, "mean_difference": -25.4, "mean_absolute_difference_as_percent_of_the_mean_size": 4.1, "mean_absolute_difference_in_changes_between_members_as_percent_of_their_mean_size": 6.0}, "PBEsol against r²SCAN+rVV10": {"on_each_member's_sign": {"agree": 5, "disagree": 0}, "on_each_pair's_order": {"agree": 10, "disagree": 0}, "mean_difference": -50.0, "mean_absolute_difference_as_percent_of_the_mean_size": 8.1, "mean_absolute_difference_in_changes_between_members_as_percent_of_their_mean_size": 18.1}, "LDA against r²SCAN+rVV10": {"on_each_member's_sign": {"agree": 5, "disagree": 0}, "on_each_pair's_order": {"agree": 10, "disagree": 0}, "mean_difference": -21.4, "mean_absolute_difference_as_percent_of_the_mean_size": 3.5, "mean_absolute_difference_in_changes_between_members_as_percent_of_their_mean_size": 4.8}, "HSE06 against r²SCAN+rVV10": {"on_each_member's_sign": {"agree": 5, "disagree": 0}, "on_each_pair's_order": {"agree": 10, "disagree": 0}, "mean_difference": -38.7, "mean_absolute_difference_as_percent_of_the_mean_size": 6.3, "mean_absolute_difference_in_changes_between_members_as_percent_of_their_mean_size": 22.4}}}, {"quantity": "the barrier to one step of the whole wall, in mJ/m²", "methods_and_checks": ["Plane-wave PAW DFT at 0 K in the DFT code. r²SCAN+rVV10, r²SCAN and PBEsol each have their own structures, and the LDA and HSE06 are single points on the first's, scaled to their own lattices. These barriers are for a periodic cell, and none has been checked against a measurement. In AlN eight defects' effects on one changed by 100% of their mean size, on average, in a cell of twice the area."], "members": [{"member": "HfO₂", "r²SCAN+rVV10": 87.9, "r²SCAN": 82.3, "PBEsol": 82.1, "LDA": 89.3, "HSE06": 68.3}, {"member": "Hf₀.₅Zr₀.₅O₂ (ordered, in planes that alternate along b)", "r²SCAN+rVV10": 98.3, "r²SCAN": 97.0, "PBEsol": 88.9, "LDA": 88.8, "HSE06": 70.4}, {"member": "Hf₀.₇₅Zr₀.₂₅O₂ (ordered, with one Zr in each 12-atom cell)", "r²SCAN+rVV10": 71.5, "r²SCAN": 63.7, "PBEsol": 70.2, "LDA": 77.0, "HSE06": 59.6}, {"member": "ZrO₂", "r²SCAN+rVV10": 41.6, "r²SCAN": 37.9, "PBEsol": 42.1, "LDA": 40.1, "HSE06": 32.6}, {"member": "Zr₀.₇₅Hf₀.₂₅O₂ (ordered, with one Hf in each 12-atom cell)", "r²SCAN+rVV10": 64.3, "r²SCAN": 60.1, "PBEsol": 56.2, "LDA": 55.2, "HSE06": 46.2}], "agreement": {"margin": 2.0, "all methods": {"on_each_member's_sign": {"agree": 5, "disagree": 0}, "on_each_pair's_order": {"agree": 9, "disagree": 0, "too_close_to_tell": 1}}, "r²SCAN against r²SCAN+rVV10": {"on_each_member's_sign": {"agree": 5, "disagree": 0}, "on_each_pair's_order": {"agree": 10, "disagree": 0}, "mean_difference": -4.52, "mean_absolute_difference_as_percent_of_the_mean_size": 6.2, "mean_absolute_difference_in_changes_between_members_as_percent_of_their_mean_size": 10.9}, "PBEsol against r²SCAN+rVV10": {"on_each_member's_sign": {"agree": 5, "disagree": 0}, "on_each_pair's_order": {"agree": 10, "disagree": 0}, "mean_difference": -4.82, "mean_absolute_difference_as_percent_of_the_mean_size": 6.9, "mean_absolute_difference_in_changes_between_members_as_percent_of_their_mean_size": 19.4}, "LDA against r²SCAN+rVV10": {"on_each_member's_sign": {"agree": 5, "disagree": 0}, "on_each_pair's_order": {"agree": 9, "disagree": 0, "too_close_to_tell": 1}, "mean_difference": -2.64, "mean_absolute_difference_as_percent_of_the_mean_size": 7.4, "mean_absolute_difference_in_changes_between_members_as_percent_of_their_mean_size": 29.6}, "HSE06 against r²SCAN+rVV10": {"on_each_member's_sign": {"agree": 5, "disagree": 0}, "on_each_pair's_order": {"agree": 10, "disagree": 0}, "mean_difference": -17.3, "mean_absolute_difference_as_percent_of_the_mean_size": 23.8, "mean_absolute_difference_in_changes_between_members_as_percent_of_their_mean_size": 33.2}}}]}